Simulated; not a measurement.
{"film": "amorphous Ga–Zn oxide (Ga:Zn = 5:1)", "defect": "one added O", "series": "Added O atoms in amorphous Ga–Zn oxide (Ga:Zn = 5:1), from site to site", "method": "Plane-wave PAW DFT in our DFT code, at the one k-point (¼, ¼, ¼) and at the film's own fixed lattice. r²SCAN found the structures, with the middle of a smooth cutoff at 330 eV in the searches and then at 540 eV. HSE06, DD-PBE0 and HISS are single points at those structures, at 510 eV. DD-PBE0 has 1/ε∞ = 0.309 of exact exchange, by the film's calculated ε∞, and HISS is a double range-separated hybrid. An even number of electrons was relaxed without spin, and then tested for a lower magnetic state in r²SCAN, but in the hybrids only at a peroxide's saddles with a narrow gap. \"HSE06, relaxed\" is no single point, but has each structure converged again in HSE06. At each charge DFT relaxed starting structures about the site. Where a first round of those gave a form of the wanted sort, with an even number of electrons, a learned potential proposed more. The lowest form of that sort was taken, which needn't be the lowest in the cell. Where hops were searched, it then settled, step by step, into any lower minimum that it reaches with its charge kept, either over less than 0.2 eV or, if that minimum is no hop away, by a way no higher than its lowest hop. The film wasn't annealed about it. At −2 the added O is an oxide ion like the rest, and is taken to be the one that is left over when all O are matched to the perfect film's sites by the least movement. At 0 two O are bonded, as a peroxide. The first starts lay within about 3.5 Å of the chosen O, and were followed wherever they relaxed to. The charge −1, which has one hole within 4.2 Å of the added O, was searched from their forms. A single hole counts as trapped if two atoms have at least 0.45 of its spin in r²SCAN, by Hirshfeld's moments. r²SCAN tends to spread a hole, and to distort the film too little about it. It may find none where a hybrid would, and the hybrids' single points may bind one too weakly. That, or a missed form, would make the correlation energy U too low. So a hole was also relaxed in HSE06 directly, with the metals pushed back from one O near the defect, and the spin set there. It began from r²SCAN's lowest minimum, or from the form with no hole, and r²SCAN's starts may include its result. In \"HSE06, relaxed\", levels and comparisons between sites take the lower of the two forms, unless that hole went over 4.2 Å away. Where it's over 0.1 eV the lower, those comparisons leave out the other methods' values that involve this charge, as a film's means always do. They leave out those values in every method where HSE06's hole didn't stay at the defect, and r²SCAN's lies over 0.2 eV above one that spread or went elsewhere. A hop moves the defect by over 1.5 Å, or changes which anions are bonded to each other. It keeps its charge all the way, and in r²SCAN has a barrier back of at least 0.15 eV. Ways on which the charge leaves for a band weren't aimed at, and don't count. An oxide ion often moves by pushing on the next, so any O within 3 Å of it may make that move. But where the spare's own place moves no more than 1.5 Å, it's called a rearrangement, and isn't ranked among the ion's hops. A peroxide's paths were searched without spin, so a lower one on which its two holes part would be missed. A hop's barrier is r²SCAN's highest saddle over the start, with no zero-point energy or correction for images. Where it has several, those within 0.1 eV of that one were tested too, and some lower ones, as where its prefactor is large. So was every saddle at which a peroxide's bond is over 1.6 Å long, or shared with a third O, as the hybrids raise those. Its rate adds the waiting time over any of them that lengthens the wait by a quarter or more in some method. An untested one may still be the slowest. A rate is along that one way, and counts no time in any minimum but the start. A hop's end may fall further. A single hop may be undone, so these aren't the activation energies of diffusion. Climbing-image nudged elastic bands (NEBs) ran towards the likeliest neighbouring minima. A saddle was sought at each hump, and any that converged was relaxed down both sides, until saddles, or NEBs with no hump, joined the two ends, or a few rounds had run. The lowest hops found are given, with each sort of end in turn. Rates are from harmonic transition-state theory with quantum modes and no thermal expansion, times Skodje and Truhlar's tunnelling factor for a parabolic barrier. A prefactor is one saddle's rate divided by exp(−barrier/kT), so it includes the zero-point energy, which the barrier leaves out. Every method's rate has r²SCAN's prefactor, in which any other mode within 15 cm⁻¹ of zero counts as 15. The modes are the whole cell's, at the lower cutoff. Structures and charges are r²SCAN's. A way that was still unjoined after a few rounds of NEBs was dropped, unless those put it under every joined hop, in which case more were run. In, Ga and Zn count as bonded to O, F or N within 2.65, 2.35 and 2.5 Å, and to Cl within 0.35 more. Two anions are bonded within 2.1 Å, or 2.3 with Cl. A metal's count of O leaves out an added O₂. Its bond to O is broken or made if it passes that length by 0.15 Å on both sides.", "film's_making": "The film is modelled by 8 cubic, periodic and stoichiometric cells of 174 atoms, with no surface and no hydrogen of their own. A learned potential cooled each from a melt, at 10 K/ps from 1,900 to 700 K, at no pressure. r²SCAN relaxed the cells to zero pressure, though a cube keeps a shear stress of about 1 GPa, and aged them: it put a vacancy (neutral, and +2) or a proton at each O, or a hydride beside each metal atom, relaxed, undid that and relaxed again, and kept any form that was over 0.04 eV lower with no O–O or metal–metal bond. A wider search can still find lower ones. A sputtered or ALD film isn't made so, and its structure may differ.", "known_errors": "At 14 sites of seven such defects in two compositions, r²SCAN's search was repeated with about twice the starts and paths. Two, of F and Cl in an O's place, found lower starts and hadn't ended. Of the others' 14 lowest barriers, eight stayed within 0.05 eV, and six fell, by 3 to 23%, so a lower hop is often missed. Converged again in cells four times as large, in r²SCAN at the lower cutoff, 13 barriers moved by 0.06 eV (root mean square; 4% of their mean), and one of them by about 20%. Another, which moves 26 atoms, didn't converge there. At the same structures, 94 r²SCAN barriers, none of them O₂'s, differed in VASP by 0.05 eV (root mean square; 4% of their mean), and the oxide ion's by 9%. Against the RPA at the same structures, 131 barriers of F, Cl, N₂ and the oxide ion differed by 8% in r²SCAN, 4% in HSE06, 5% in DD-PBE0 and 14% in HISS (root mean squares, over their mean of 1.3 eV). But 31 of a peroxide were on average 5% under the RPA's in r²SCAN, and 28% over it in HSE06, 33% in DD-PBE0 and 55% in HISS. These defects' prefactors weren't tested, and nor was the harmonic approximation.", "lab_check": "We know of no measured barrier or rate that is surely this defect's, so these values are unchecked.", "cell": {"atoms": "Ga60 Zn12 O102", "side_Å": 12.77, "film's_density_g/cm³": 5.2}, "site": "cell 1, site 136, an O that was chosen at random, apart from its cell's others", "charges": [{"charge": "−2", "start": {"it_is": "an oxide ion", "its_anions": [{"atom": "O", "its_metals_(and_how_many_O_each_has)": "Ga at 1.83 Å (5 O), Ga at 1.86 Å (5 O), Zn at 2.12 Å (5 O)", "Bader_charge_e": -1.29}]}, "other_charges'_lowest_forms,_with_electrons_at_the_conduction_edge": {"0": {"away_Å": 4.6, "over_this_start,_with_that_move_but_no_barrier_eV": {"r²SCAN": 2.67, "HSE06": 3.05, "DD-PBE0": 4.04, "HISS": 3.67, "HSE06, relaxed": 3.08}}, "−1": {"away_Å": 0.2, "over_this_start,_with_that_move_but_no_barrier_eV": {"HSE06, relaxed": 2.36}}}, "search": "43 relaxations at neighbouring places, 21 NEBs and 21 saddles, some of which may be the same", "hops": [{"hop": "the spare oxide ion moves on", "the_spare's_place_moves,_whichever_O_takes_it,_by_Å": 2.41, "saddles_on_the_way": 3, "film's_change": {"furthest_move": "O by 2.41 Å", "move_over_0.5_Å": "9 O, 3 Zn and 3 Ga", "bonds_broken": "5 Ga–O and 5 Zn–O", "bonds_made": "7 Ga–O and 3 Zn–O"}, "saddle": {"its_unstable_mode_moves_most": "O", "moving_O's_metals": "Ga at 1.82 Å (4 O), Ga at 1.87 Å (5 O), Ga at 2.23 Å (5 O)", "imaginary_wavenumber_cm⁻¹": 39}, "end": {"it_is": "an oxide ion", "its_anions": [{"atom": "O", "its_metals_(and_how_many_O_each_has)": "Ga at 1.82 Å (4 O), Ga at 1.96 Å (5 O), Ga at 2.01 Å (5 O)", "Bader_charge_e": -1.34}]}, "end_over_the_start_eV": {"r²SCAN": -0.37, "HSE06": -0.4, "DD-PBE0": -0.46, "HISS": -0.55, "HSE06, relaxed": -0.4}, "barrier_eV": {"r²SCAN": 0.33, "HSE06": 0.3}, "barrier's_range_across_methods": {"eV": 0.1, "percent_of_their_mean": 36}, "zero-point_change_eV": -0.01, "other_saddles_that_slow_it": [{"over_r²SCAN's_highest_eV": {"r²SCAN": -0.02, "HSE06": 0.02, "DD-PBE0": 0.04, "HISS": 0.12}, "imaginary_wavenumber_cm⁻¹": 114, "zero-point_change_eV": -0.02, "prefactor_THz": {"100 °C": 2.9, "250 °C": 2.6, "400 °C": 2.6}}, {"over_r²SCAN's_highest_eV": {"r²SCAN": -0.12, "HSE06": -0.1, "DD-PBE0": -0.11, "HISS": -0.07}, "imaginary_wavenumber_cm⁻¹": 90, "zero-point_change_eV": 0.0, "prefactor_THz": {"100 °C": 3.9, "250 °C": 4.2, "400 °C": 4.3}}], "rates": {"100 °C": {"prefactor_THz": 3.3, "log10_of_the_rate_per_second": {"r²SCAN": 7.9, "HSE06": 8.0, "DD-PBE0": 8.1, "HISS": 7.8}, "range_in_decades": 0.3}, "250 °C": {"prefactor_THz": 3.5, "log10_of_the_rate_per_second": {"r²SCAN": 9.1, "HSE06": 9.2, "DD-PBE0": 9.3, "HISS": 9.1}, "range_in_decades": 0.2}, "400 °C": {"prefactor_THz": 3.7, "log10_of_the_rate_per_second": {"r²SCAN": 9.8, "HSE06": 9.8, "DD-PBE0": 9.9, "HISS": 9.8}, "range_in_decades": 0.1}}, "notes": ["At the saddle, a run in relaxed HSE06 failed.", "Its rates count the other saddles given too, while the barrier and the prefactor beside them are those of r²SCAN's highest alone. A height over it is from single points at both saddles, as the search left them, with spin tested only at a narrow gap.", "Much of the cell rearranges on the way, so its barrier and prefactor may depend strongly on the cell's size."]}, {"hop": "the spare oxide ion moves on", "the_spare's_place_moves,_whichever_O_takes_it,_by_Å": 1.74, "saddles_on_the_way": 4, "film's_change": {"furthest_move": "O by 1.74 Å", "move_over_0.5_Å": "9 O, 5 Zn and 3 Ga", "bonds_broken": "6 Ga–O and 5 Zn–O", "bonds_made": "7 Ga–O and 3 Zn–O"}, "saddle": {"its_unstable_mode_moves_most": "O", "moving_O's_metals": "Ga at 1.86 Å (4 O), Ga at 1.99 Å (5 O), Zn at 2.03 Å (5 O)", "imaginary_wavenumber_cm⁻¹": 102}, "end": {"it_is": "an oxide ion", "its_anions": [{"atom": "O", "its_metals_(and_how_many_O_each_has)": "Ga at 1.84 Å (4 O), Ga at 1.93 Å (5 O), Zn at 2.06 Å (5 O), Ga at 2.28 Å (5 O)", "Bader_charge_e": -1.34}]}, "end_over_the_start_eV": {"r²SCAN": 0.14, "HSE06": 0.07, "DD-PBE0": -0.02, "HISS": -0.14, "HSE06, relaxed": 0.07}, "barrier_eV": {"r²SCAN": 0.54, "HSE06": 0.52, "DD-PBE0": 0.49, "HISS": 0.49, "HSE06, relaxed": 0.54}, "barrier's_range_across_methods": {"eV": 0.05, "percent_of_their_mean": 10}, "zero-point_change_eV": -0.01, "rates": {"100 °C": {"prefactor_THz": 1.8, "log10_of_the_rate_per_second": {"r²SCAN": 5.0, "HSE06": 5.2, "DD-PBE0": 5.7, "HISS": 5.6, "HSE06, relaxed": 5.0}, "range_in_decades": 0.7}, "250 °C": {"prefactor_THz": 1.9, "log10_of_the_rate_per_second": {"r²SCAN": 7.1, "HSE06": 7.2, "DD-PBE0": 7.6, "HISS": 7.5, "HSE06, relaxed": 7.1}, "range_in_decades": 0.5}, "400 °C": {"prefactor_THz": 1.9, "log10_of_the_rate_per_second": {"r²SCAN": 8.3, "HSE06": 8.4, "DD-PBE0": 8.6, "HISS": 8.6, "HSE06, relaxed": 8.2}, "range_in_decades": 0.4}}, "notes": ["Much of the cell rearranges on the way, so its barrier and prefactor may depend strongly on the cell's size."]}], "barriers_of_the_other_hops_that_were_found,_in_r²SCAN_at_the_lower_cutoff_eV": [0.76, 0.77, 0.86, 1.15, 1.43], "notes": ["r²SCAN's search also met a minimum 0.77 eV under the start, with the defect 2.0 Å away and 13 of the atoms moved by over 0.5 Å. That may be a gain of the film's own."]}, {"charge": "0", "start": {"it_is": "a peroxide ion", "bonds": ["O–O at 1.453 Å"], "its_anions": [{"atom": "O", "its_metals_(and_how_many_O_each_has)": "Ga at 1.93 Å (5 O), Zn at 2.02 Å (4 O)", "Bader_charge_e": -0.68}, {"atom": "O", "its_metals_(and_how_many_O_each_has)": "Ga at 1.98 Å (5 O), Ga at 2.03 Å (5 O), Ga at 2.19 Å (5 O)", "Bader_charge_e": -0.75}]}, "other_charges'_lowest_forms,_with_electrons_at_the_conduction_edge": {"−1": {"away_Å": 4.6, "over_this_start,_with_that_move_but_no_barrier_eV": {"HSE06, relaxed": -0.72}}, "−2": {"away_Å": 4.6, "over_this_start,_with_that_move_but_no_barrier_eV": {"r²SCAN": -2.67, "HSE06": -3.05, "DD-PBE0": -4.04, "HISS": -3.67, "HSE06, relaxed": -3.08}}}, "search": "36 relaxations at neighbouring places, 11 NEBs and 16 saddles, some of which may be the same", "hops": [{"hop": "the O–O bond passes to another pair of O", "saddles_on_the_way": 1, "film's_change": {"furthest_move": "O by 1.04 Å", "move_over_0.5_Å": "1 O and 1 Ga", "bonds_made": "1 Ga–O"}, "saddle": {"its_unstable_mode_moves_most": "O", "bonds": ["O–O at 1.784 Å", "O–O at 1.958 Å"], "its_anions": [{"atom": "O", "its_metals_(and_how_many_O_each_has)": "Ga at 1.89 Å (5 O), Ga at 1.89 Å (4 O), Ga at 2.20 Å (5 O)", "Bader_charge_e": -1.0}, {"atom": "O", "its_metals_(and_how_many_O_each_has)": "Ga at 1.87 Å (5 O), Zn at 2.14 Å (5 O)", "Bader_charge_e": -0.66}, {"atom": "O", "its_metals_(and_how_many_O_each_has)": "Ga at 1.91 Å (5 O), Ga at 1.99 Å (5 O), Ga at 2.10 Å (5 O), Zn at 2.32 Å (5 O)", "Bader_charge_e": -1.13}], "moving_O's_metals": "Ga at 1.87 Å (5 O), Zn at 2.14 Å (5 O)", "imaginary_wavenumber_cm⁻¹": 298}, "end": {"it_is": "a peroxide ion", "bonds": ["O–O at 1.478 Å"], "its_anions": [{"atom": "O", "its_metals_(and_how_many_O_each_has)": "Ga at 1.90 Å (5 O), Ga at 2.03 Å (5 O)", "Bader_charge_e": -0.74}, {"atom": "O", "its_metals_(and_how_many_O_each_has)": "Ga at 1.87 Å (4 O), Zn at 2.22 Å (5 O)", "Bader_charge_e": -0.67}]}, "end_over_the_start_eV": {"r²SCAN": 0.56, "HSE06": 0.62, "DD-PBE0": 0.69, "HISS": 0.84, "HSE06, relaxed": 0.62}, "barrier_eV": {"r²SCAN": 0.93, "HSE06": 1.3, "HSE06, relaxed": 1.31}, "barrier's_range_across_methods": {"eV": 0.76, "percent_of_their_mean": 57}, "zero-point_change_eV": -0.06, "rates": {"100 °C": {"prefactor_THz": 69.0, "log10_of_the_rate_per_second": {"r²SCAN": 1.3, "HSE06": -3.7, "DD-PBE0": -5.7, "HISS": -9.0, "HSE06, relaxed": -3.8}, "range_in_decades": 10.3}, "250 °C": {"prefactor_THz": 52.0, "log10_of_the_rate_per_second": {"r²SCAN": 4.8, "HSE06": 1.2, "DD-PBE0": -0.2, "HISS": -2.6, "HSE06, relaxed": 1.1}, "range_in_decades": 7.4}, "400 °C": {"prefactor_THz": 46.0, "log10_of_the_rate_per_second": {"r²SCAN": 6.7, "HSE06": 3.9, "DD-PBE0": 2.8, "HISS": 1.0, "HSE06, relaxed": 3.9}, "range_in_decades": 5.7}}}], "barriers_of_the_other_hops_that_were_found,_in_r²SCAN_at_the_lower_cutoff_eV": [1.52, 1.57, 1.65, 1.9, 1.91, 1.93, 2.41], "notes": ["In r²SCAN, HSE06, DD-PBE0, HISS and relaxed HSE06, another charge's lowest form lies under the top of every hop that was found, so it may sooner change its charge in a film that has free electrons. Doing so in place may take more."]}], "note_on_the_runs": "A run of rough relaxations has up to four, with the time of all and the steps of the longest.", "run_times": ["rough r²SCAN relaxations of a search, in our DFT code, 21 runs (175 atoms): 226 to 3,331 s each on 4 vCPUs (AMD EPYC, AMD EPYC 9755, Intel Xeon).", "rough r²SCAN bands, with their saddles and descents, in our DFT code, 32 runs (175 atoms): 328 to 4,317 s each on 4 vCPUs (AMD EPYC, AMD EPYC 9755, Intel Xeon).", "r²SCAN saddle search and single point, in our DFT code, 3 runs (175 atoms): 262 to 829 s each on 8 vCPUs (AMD EPYC 9755, Intel Xeon).", "single points in HSE06, DD-PBE0, HISS, with the search for lower states, in our DFT code, 6 runs (175 atoms): 37 to 40 s each on one H100.", "r²SCAN relaxation and single point, in our DFT code, 3 runs (175 atoms): 191 to 543 s each on 8 vCPUs (AMD EPYC, Intel Xeon).", "HSE06 relaxation and single point, in our DFT code, 3 runs (175 atoms): 21 s each on one H100.", "the whole cell's rough r²SCAN force constants, by finite differences, in our DFT code, 7 runs (175 atoms): 166 to 188 s each on one H100.", "HSE06 saddle search and single point, in our DFT code, 2 runs (175 atoms): 23 to 28 s each on one H100.", "single points in r²SCAN, HSE06, DD-PBE0, HISS, with the search for lower states, in our DFT code, 3 runs (175 atoms): 38 to 54 s each on one H100."]}